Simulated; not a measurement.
{"formula": "SrLaPt2", "space_group": "P4/mmm", "property": "Bader charges", "method": {"name": "r²SCAN, with Bader's analysis of the density", "program": "our DFT code", "known_error": "In our tests on over 100 crystals, our DFT code's and VASP's mean charges of an element differed by 0.01 e in the median, and by about 0.3 e at most, in perchlorates, where our DFT code's match a calculation with all the electrons."}, "notes": ["A Bader charge is not an oxidation state: in a salt it's usually smaller, and in an alloy it also counts how the atoms share the space.", "Our own script averages the atoms' charges, and gives any maximum of the density on a bond between two like atoms of a non-metal or metalloid to those atoms.", "Electrons between the atoms, as in an electride, count as an atom's unless the density has a maximum there.", "The values leave out spin–orbit coupling."], "values": {"mean_charges_e": {"Sr": 1.37, "La": 1.53, "Pt": -1.45}, "mean_basin_volumes_Å3": {"Sr": 18.7, "La": 19.9, "Pt": 30.1}}, "structure": {"cell": {"a": 3.67, "c": 7.334}, "sites": [["Sr", "1a", 0, 0, 0], ["La", "1b", 0, 0, 0.5], ["Pt", "2h", 0.5, 0.5, 0.2776]], "relaxed_in": "r²SCAN", "starting_structure": "a guess, made by putting other elements into a known structure and scaling its cell"}, "ground_state": {"method": "r²SCAN", "program": "our DFT code", "energy_above_hull_meV_per_atom": 62, "magnetic_order": "none"}, "notes_on_the_results": {"notes": ["The remaining notes are on the crystal's structure and ground state.", "The crystal lies 62 meV per atom above another structure of this formula, one built by analogy with a form of SrLaGa₂, in space group P2_1/m."]}, "run_times": {"this_property": ["Our DFT code, r²SCAN single point with Bader charges (4 atoms, 2,028 k-points): 21 s on 4 vCPUs (Intel Xeon)."]}}